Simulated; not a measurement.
{"material": "F-43m LuNiSb(110) on F-43m HfPdSn(110)", "family": "junctions of semiconductors and insulators", "design": {"substrate": "HfPdSn", "film": "LuNiSb", "fit": 1}, "method": "One abrupt interface between two stoichiometric slabs in vacuum, at 0 K, with the film strained to the substrate. Indices are on the axes of each space group's standard setting. Each crystal was relaxed beforehand in r²SCAN+rVV10 in VASP. The learned potential PET-MAD ranked its faces and endings, and with D3 chose the arrangement, and but for magnetic metals and some other magnets set the film's thinning and inner displacements and each slab's far face, which DFT holds as they are. r²SCAN+rVV10 in our DFT code (PAW, 480 eV, dipole correction) relaxed up to 6 Å on each side of the interface, and the same atoms of each slab alone, for up to three pairs of endings. The values are those of the pair with the highest work of separation less the cost of its two cuts, which is the potential's less what the bare slabs gain in DFT. Band edges are those of the unstrained bulk crystals in HSE06, plus any spin–orbit shift from r²SCAN in VASP, lined up by the atoms' potentials in each slab's middle, and followed to the interface along any field there.", "check_against_measurements": {"summary": "The valence offsets were compared with published measurements on 103 pairs, whatever face was measured, and the conduction offsets on 40, many of them derived from measured gaps. They were 0.91 and 0.93 eV off (root mean square). Half of the valence offsets were within 0.38 eV, but 19 missed by over 1 eV, and the worst by 3.9 eV. Sorted afterwards, those with a face that is said to be made neutral by a partly filled plane, or with a warning of a field, did no better than predicting no change, and those with a gap of over 6 eV were about 1.2 eV off. The work and the dipole are unchecked. About a fifth of the library was added after this comparison: most of its magnets, ordered alloys and semimetals, every crystal of over 24 atoms, and those with Pr, Nd or a noble gas.", "properties": {"valence offset": {"bar": "missed, with a mean error in a change of 0.92 eV, against a bar of 0.35 and 1.76 for predicting no change", "least_change_taken_as_resolved": "0.95 eV"}, "conduction offset": {"bar": "missed, with a mean error in a change of 0.70 eV, against a bar of 0.35 and 1.42 for predicting no change", "least_change_taken_as_resolved": "0.95 eV"}}}, "known_limit": "Where our DFT code holds a lanthanide's 4f shell in the core, it uses pslibrary's PAW files with an added f projector. That projector was set by agreement with VASP, so a repeat in VASP isn't wholly independent. Our DFT code often warns that a k-mesh, which is shifted off Γ, lacks the crystal's symmetry. For 107 bulk crystals with that warning, the HSE06 gaps were within 0.1 eV of VASP's. Its effect on the slabs is untested.", "warnings": ["The 4f electrons of Lu are held in the core, as for a trivalent atom, by pslibrary's PAW files with an added f projector that was set by agreement with VASP.", "Nothing tests how far the two crystals would react in time, or whether this interface could be grown. Other faces, endings or oxygen contents can give very different values."], "substrate": {"formula": "HfPdSn", "space_group": "F-43m", "lattice_lengths_A": [6.301, 6.301, 6.301], "face": "(110)", "cells_in_the_ending": 1, "outer_planes_before_relaxing": "HfPdSn, HfPdSn at 2.2 Å", "on_the_relaxed_bare_face": "each element's outermost atom lies at a depth of 0.0 Å for Sn, 0.3 Å for Pd and 0.3 Å for Hf", "hse06_gap_eV": 0.58, "r2scan_rvv10_gap_without_spin_orbit_coupling_eV": 0.48, "spin_orbit_coupling_included": true, "bare_ionisation_energy_eV": 4.67, "bare_electron_affinity_eV": 4.09}, "film": {"formula": "LuNiSb", "space_group": "F-43m", "lattice_lengths_A": [6.199, 6.199, 6.199], "face": "(110)", "cells_in_the_ending": 1, "outer_planes_before_relaxing": "LuNiSb, LuNiSb at 2.2 Å", "on_the_relaxed_bare_face": "each element's outermost atom lies at a depth of 0.0 Å for Sb, 0.1 Å for Lu and 0.3 Å for Ni", "note": "The lattice lengths are the unstrained crystal's, and the bare levels the strained film's.", "hse06_gap_eV": 0.34, "r2scan_rvv10_gap_without_spin_orbit_coupling_eV": 0.32, "spin_orbit_coupling_included": true, "bare_ionisation_energy_eV": 3.87, "bare_electron_affinity_eV": 3.53}, "fit": "1 cell of LuNiSb(110) on 1 of HfPdSn(110), with [1-10] along [1-10], in 28.1 Å² and 63 atoms; the film is strained by +1.7% and +1.7% in the plane and −1.1% along its normal", "values": {"valence_offset_eV": 0.17, "conduction_offset_eV": -0.07, "work_of_separation_J_per_m2": 3.78, "shortest_distance_across_A": 2.56, "interface_dipole_eV": -0.63, "alignment": "between types I and II, as the two conduction edges are nearly level"}, "standard_errors": {}, "definitions": {"valence_offset_eV": "The film's valence edge less the substrate's.", "conduction_offset_eV": "The film's conduction edge less the substrate's.", "work_of_separation_J_per_m2": "The energy to part the interface into two relaxed slabs, with the film still strained.", "shortest_distance_across_A": "The shortest distance between an atom of the substrate and one of the film.", "interface_dipole_eV": "How far joining raises the film's levels against the substrate's, from where a common vacuum level puts them."}, "search": ["the learned potential PET-MAD, with D3's dispersion, relaxed 32 placings, and has a work of separation of 3.76 J/m² for this one", "HfPdSn ends, before relaxing and in one cell of its face, in HfPdSn, HfPdSn at 2.2 Å", "LuNiSb ends, before relaxing and in one cell of its face, in LuNiSb, LuNiSb at 2.2 Å"], "other_endings": [], "bonding": "shortest distance across 2.56 Å (Ni–Hf, the film's atom first); contacts within 1.17 times their covalent radii and 0.7 Å of both atoms' shortest: Ni–Hf 3.6 per nm² at 2.56 Å, Ni–Sn 3.6 per nm² at 2.69 Å, Sb–Pd 3.6 per nm² at 2.72 Å, Lu–Pd 3.6 per nm² at 2.80 Å, Lu–Sn 7.1 per nm² at 3.11 Å, Sb–Hf 7.1 per nm² at 3.14 Å", "structure": {"cell_A": [[4.456, 0.0, 0.0], [0.0, 6.301, 0.0], [0.0, 0.0, 57.6]], "symbols": "Hf Pd Sn Hf Pd Sn Hf Pd Sn Hf Pd Sn Hf Pd Sn Hf Pd Sn Hf Pd Sn Hf Pd Sn Hf Pd Sn Hf Pd Sn Lu Ni Sb Lu Ni Sb Lu Ni Sb Lu Ni Sb Lu Ni Sb Lu Ni Sb Lu Ni Sb Lu Ni Sb Lu Ni Sb Lu Ni Sb Lu Ni Sb", "substrate_atoms": 30, "positions_from_the_learned_potential_A": [[2.23, 3.12, 7.03], [0.0, 1.55, 7.0], [2.23, 6.2, 6.72], [0.0, 0.0, 9.1], [2.23, 4.73, 9.18], [4.46, 3.16, 9.15], [2.23, 3.15, 11.38], [0.0, 1.58, 11.38], [2.23, 0.0, 11.38], [4.46, 0.0, 13.61], [2.23, 4.73, 13.61], [0.0, 3.15, 13.61], [2.23, 3.15, 15.84], [0.0, 1.58, 15.84], [2.23, 0.0, 15.84], [0.0, 0.0, 18.06], [2.23, 4.73, 18.06], [4.46, 3.15, 18.06], [2.23, 3.15, 20.29], [4.46, 1.58, 20.29], [2.23, 0.0, 20.29], [0.0, 6.3, 22.51], [2.22, 4.72, 22.51], [4.45, 3.16, 22.51], [2.23, 3.15, 24.75], [4.45, 1.58, 24.73], [2.23, 0.02, 24.72], [4.46, 0.02, 26.98], [2.22, 4.75, 26.91], [4.45, 3.12, 26.97], [2.22, 3.05, 50.79], [4.45, 1.43, 50.65], [2.22, 6.23, 50.88], [4.45, 6.18, 48.64], [2.22, 4.61, 48.62], [4.45, 3.06, 48.63], [2.22, 3.04, 46.46], [4.45, 1.48, 46.46], [2.22, 6.2, 46.46], [4.45, 6.2, 44.3], [2.22, 4.63, 44.3], [4.45, 3.06, 44.3], [2.22, 3.04, 42.13], [4.45, 1.48, 42.13], [2.22, 6.21, 42.13], [4.45, 6.2, 39.97], [2.22, 4.63, 39.97], [4.45, 3.06, 39.97], [2.22, 3.04, 37.8], [4.45, 1.48, 37.8], [2.22, 6.21, 37.8], [4.45, 6.2, 35.63], [2.22, 4.63, 35.63], [4.45, 3.06, 35.63], [2.22, 3.04, 33.47], [4.45, 1.48, 33.47], [2.22, 6.21, 33.47], [4.45, 6.18, 31.33], [2.22, 4.63, 31.3], [4.45, 3.05, 31.3], [2.22, 3.04, 29.15], [4.45, 1.46, 29.08], [2.22, 6.25, 29.18]], "relaxed_positions_A": [[2.23, 3.12, 7.03], [0.0, 1.55, 7.0], [2.23, 6.2, 6.72], [0.0, 0.0, 9.1], [2.23, 4.73, 9.18], [4.46, 3.16, 9.15], [2.23, 3.15, 11.38], [0.0, 1.58, 11.38], [2.23, 0.0, 11.38], [4.46, 0.0, 13.61], [2.23, 4.73, 13.61], [0.0, 3.15, 13.61], [2.23, 3.15, 15.84], [0.0, 1.58, 15.84], [2.23, 0.0, 15.84], [0.0, 0.0, 18.06], [2.23, 4.73, 18.06], [4.46, 3.15, 18.06], [2.23, 3.15, 20.29], [4.46, 1.58, 20.29], [2.23, 0.0, 20.29], [-0.0, 6.3, 22.51], [2.23, 4.72, 22.52], [4.45, 3.15, 22.52], [2.23, 3.15, 24.75], [4.45, 1.57, 24.74], [2.23, 0.01, 24.73], [4.45, 0.01, 26.99], [2.22, 4.74, 26.93], [4.45, 3.11, 26.99], [2.22, 3.05, 50.81], [4.45, 1.42, 50.67], [2.22, 6.22, 50.9], [4.45, 6.18, 48.66], [2.22, 4.6, 48.64], [4.45, 3.06, 48.65], [2.22, 3.03, 46.48], [4.45, 1.48, 46.48], [2.22, 6.2, 46.48], [4.45, 6.19, 44.32], [2.22, 4.63, 44.32], [4.45, 3.06, 44.32], [2.22, 3.04, 42.15], [4.45, 1.48, 42.15], [2.22, 6.21, 42.15], [4.45, 6.19, 39.99], [2.22, 4.63, 39.98], [4.45, 3.06, 39.99], [2.22, 3.04, 37.82], [4.45, 1.48, 37.82], [2.22, 6.21, 37.82], [4.45, 6.19, 35.65], [2.22, 4.63, 35.65], [4.45, 3.06, 35.65], [2.22, 3.04, 33.48], [4.45, 1.48, 33.49], [2.22, 6.21, 33.49], [4.45, 6.19, 31.33], [2.22, 4.64, 31.32], [4.45, 3.06, 31.32], [2.22, 3.04, 29.16], [4.45, 1.45, 29.1], [2.22, 6.26, 29.19]], "largest_force_eV_per_A": 0.022}, "run_times": ["structure search with the learned potential PET-MAD and D3 (63 atoms): 128 s on 16 vCPUs (AMD EPYC).", "r²SCAN+rVV10 potentials and edges of a bulk crystal in our DFT code (3 atoms): 12 s on 16 vCPUs (Intel Xeon).", "HSE06 band edges of a bulk crystal in our DFT code (3 atoms): 8 s on 16 vCPUs (AMD EPYC).", "r²SCAN+rVV10 potentials and edges of a bulk crystal in our DFT code (3 atoms): 5 s on 16 vCPUs (AMD EPYC).", "HSE06 band edges of a bulk crystal in our DFT code (3 atoms): 75 s on 16 vCPUs (AMD EPYC).", "r²SCAN+rVV10 relaxation of a slab in our DFT code, 2 runs (33 to 63 atoms): 877 to 1,980 s each on 16 vCPUs (Intel Xeon).", "r²SCAN+rVV10 single point of a slab in our DFT code, 2 runs (33 to 63 atoms): 216 to 594 s each on 16 vCPUs (AMD EPYC, Intel Xeon).", "r²SCAN+rVV10 relaxation of a slab in our DFT code (30 atoms): 144 s on 16 vCPUs (Intel Xeon).", "r²SCAN+rVV10 single point of a slab in our DFT code (30 atoms): 33 s on 16 vCPUs (Intel Xeon)."]}